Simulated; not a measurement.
{"film": "amorphous In–Ga–Zn oxide (In:Ga:Zn = 3:1:2)", "defect": "one H in an oxygen vacancy", "series": "Single H atoms in oxygen vacancies in amorphous In–Ga–Zn oxide (In:Ga:Zn = 3:1:2), from site to site", "method": "Plane-wave PAW DFT in our DFT code, at the one k-point (¼, ¼, ¼) and at the film's own fixed lattice. r²SCAN found the structures, with the middle of a smooth cutoff at 330 eV in the searches and then at 540 eV. HSE06, DD-PBE0 and HISS are single points at those structures, at 510 eV. DD-PBE0 has 1/ε∞ = 0.26 of exact exchange, by the film's calculated ε∞, and HISS is a double range-separated hybrid. An even number of electrons was relaxed without spin, and then tested for a lower magnetic state in r²SCAN, but in the hybrids only at saddles with a narrow gap. \"HSE06, relaxed\" is no single point, but has each structure converged again in HSE06. At each charge DFT relaxed starting structures about the site, and for a full shell that stayed there a learned potential proposed more. The lowest form at the site was taken, which needn't be the lowest in the cell. Where hops were searched, it then settled, step by step, into any lower minimum that it reaches with its electrons kept, either over less than 0.2 eV or, if that minimum is no hop away, by a way no higher than its lowest hop. Values are for the settled form unless they say otherwise. Only forms with the H on metal were searched, and a hydroxyl beside trapped electrons may lie lower. Further electrons count as the defect's if a metal within 4.2 Å of the H has a good share of them, so their trap may be a new bond beside it. Some starts at −1 moved metals or an O by 1 to 3 Å to make room for one, and how fast such a form arises is unknown. The learned potential followed up only the first round of those starts, and only where that gave a new or lower form. A hop moves an O or H by over 1.5 Å to another site, or changes what an H is bonded to. It keeps any trapped electrons at every minimum and saddle on its way, and in r²SCAN has a barrier back of at least 0.15 eV. Its barrier is r²SCAN's highest saddle over the start, with no zero-point energy or correction for images. Where it has several, those within 0.1 eV of that one were tested too, and some lower ones, as where its prefactor is large. Its rate adds the waiting time over any of them that lengthens the wait by a quarter or more in some method. An untested one may still be the slowest. A rate is along that one way, and counts no time in any minimum but the start. A hop's end may fall further. A single hop may be undone, so these aren't the activation energies of diffusion. Climbing-image nudged elastic bands (NEBs) ran towards the likeliest neighbouring minima. A saddle was sought at each hump, and any that converged was relaxed down both sides, until saddles, or NEBs with no hump, joined the two ends, or a few rounds had run. The lowest hops found are given, with each sort of end in turn. Rates are from harmonic transition-state theory with quantum modes and no thermal expansion, times Skodje and Truhlar's tunnelling factor for a parabolic barrier. A prefactor is one saddle's rate divided by exp(−barrier/kT), so it includes the zero-point energy, which the barrier leaves out. Every method's rate has r²SCAN's prefactor, in which any other mode within 15 cm⁻¹ of zero counts as 15. The modes are the whole cell's, at the lower cutoff. Structures and charges are r²SCAN's. In, Ga and Zn count as bonded to O within 2.65, 2.35 and 2.5 Å, and to H within 2.45, 2.2 and 2.25. A bond to O is broken or made if it passes that by 0.15 Å on both sides. Coordinates are in Å from the O, the vacant site, the H or the middle of two H.", "film's_making": "The film is modelled by 7 cubic, periodic and stoichiometric cells of 168 atoms, with no surface and no hydrogen of their own. A learned potential cooled each from a melt, at 10 K/ps from 1,900 to 700 K, at no pressure. 1 more of this film's cells was dropped for beginning to crystallise. r²SCAN relaxed the cells to zero pressure, though a cube keeps a shear stress of about 1 GPa, and aged them: it put a vacancy (neutral, and +2) or a proton at each O, or a hydride beside each metal atom, relaxed, undid that and relaxed again, and kept any form that was over 0.04 eV lower with no O–O or metal–metal bond. A wider search can still find lower ones. A sputtered or ALD film isn't made so, and its structure may differ.", "known_errors": "At 34 sites r²SCAN's search was repeated with twice the effort and another seed. Of their 50 lowest barriers, 37 stayed within 0.05 eV. The rest moved by a median of 24%, and three several-fold, mostly as the defect began in another form. At the full cutoff and with opposite finite differences, 12 hops' r²SCAN prefactors moved by 0.08 of a decade (root mean square; 20%), but the harmonic approximation itself wasn't tested. Converged again in cells eight times as large, in r²SCAN at the lower cutoff, 61 barriers moved by 0.10 eV (root mean square; 12% of their mean), and most where the defect rearranges the film widely. Nine more had saddles whose filled level lay over r²SCAN's conduction edge or within 0.3 eV of it, and at least four of those ionised. Even with their electrons kept at the defect, the nine fell by 25% on average (17% in HSE06 at those structures), and two by over 75%. At the same structures, 31 r²SCAN barriers differed in VASP by 0.05 eV (root mean square; 6%). Against the RPA at the same structures, 36 barriers of defects with H were on average 12% lower in r²SCAN, and 7 to 8% in HSE06 and DD-PBE0, while HISS's scattered by 12%. For 24 of bare vacancies, the root mean square difference was 5% in HSE06 and DD-PBE0, 10% in r²SCAN and 14% in HISS.", "lab_check": "We found no measured barrier or rate that is known to be this defect's, so these values are unchecked. Models of films' anneals and transistors' drift that were built on like calculations have missed their tests against measurements.", "cell": {"atoms": "In36 Ga12 Zn24 O96", "side_Å": 12.89, "film's_density_g/cm³": 6.19}, "site": "cell 7, site 147 (In3Ga), an O that was chosen at random, apart from its cell's others", "charges": [{"charge": "+1", "start": {"vacant_O_site_in_the_perfect_film": {"its_metals_(and_how_many_O_each_has)": "Ga at 1.95 Å (4 O), In at 2.08 Å (5 O), In at 2.19 Å (5 O), In at 2.27 Å (6 O)", "Bader_charge_e": -1.28, "electron's_potential_energy_over_the_mean_at_O_eV": -0.75}, "hydrogen_is": "H on metal", "hydrogen": [{"nearest_O_Å": 2.576, "its_metals": "In at 1.82 Å (4 O), In at 1.94 Å (4 O)", "Bader_charge_e": -0.42}]}, "search": "36 relaxations at neighbouring places, 19 NEBs and 24 saddles", "hops": [{"hop": "from H on metal to a hydroxyl", "saddles_on_the_way": 1, "H_moves_Å": [1.93], "film's_change": {"furthest_move": "In by 0.85 Å", "move_over_0.5_Å": "1 In", "bonds_broken": "2 In–O", "bonds_made": "1 In–O"}, "saddle": {"its_unstable_mode_moves_most": "H", "hydrogen": [{"nearest_O_Å": 1.646, "its_metals": "In at 1.85 Å (3 O), In at 2.18 Å (4 O)", "Bader_charge_e": -0.16}], "atoms_within_3.5_Å_of_the_moving_H_xyz": "H 0.00 0.00 0.00; O 0.53 -0.50 -1.47; In -0.56 1.69 0.49; In 0.47 -0.69 2.01; Zn 0.95 -2.33 -0.90; O 1.72 -1.94 0.92; Zn -0.78 -0.20 -2.89; O 1.08 2.43 -1.47; In 2.10 0.65 -2.20; O -0.76 -3.15 -0.65; O 0.99 1.12 2.97; O -1.79 1.56 2.36; O -1.70 2.87 -0.75; Ga -2.36 -2.35 -0.83; O -1.14 -1.78 2.73; O 3.33 0.87 -0.48; Zn 3.34 -0.78 0.60", "imaginary_wavenumber_cm⁻¹": 828}, "end": {"hydrogen_is": "a hydroxyl", "hydrogen": [{"nearest_O_Å": 0.979, "next_O_Å": 2.75, "between_those_O_Å": 2.99, "nearest_O's_metals": "Zn at 2.05 Å (4 O), Zn at 2.08 Å (4 O), In at 2.16 Å (5 O)", "Bader_charge_e": 0.51}], "trapped_electrons": {"of_the_highest_filled_level": "In with 3 O has 16% (and gains 0.71 e), In with 4 O has 9% (and gains 0.36 e)", "closest_of_those_metals": "In–In at 2.81 Å, against 3.27 in the perfect film"}}, "end_over_the_start_eV": {"r²SCAN": -0.8, "HSE06": -0.92, "DD-PBE0": -0.93, "HISS": -0.93, "HSE06, relaxed": -0.91}, "barrier_eV": {"r²SCAN": 0.4, "HSE06": 0.39, "DD-PBE0": 0.39, "HISS": 0.43, "HSE06, relaxed": 0.38}, "barrier's_range_across_methods": {"eV": 0.04, "percent_of_their_mean": 11}, "zero-point_change_eV": -0.06, "rates": {"100 °C": {"prefactor_THz": 170.0, "log10_of_the_rate_per_second": {"r²SCAN": 8.8, "HSE06": 9.0, "DD-PBE0": 9.0, "HISS": 8.5, "HSE06, relaxed": 9.1}, "range_in_decades": 0.6, "H's_rate_over_D's": 2.3}, "250 °C": {"prefactor_THz": 110.0, "log10_of_the_rate_per_second": {"r²SCAN": 10.2, "HSE06": 10.3, "DD-PBE0": 10.3, "HISS": 9.9, "HSE06, relaxed": 10.3}, "range_in_decades": 0.4, "H's_rate_over_D's": 1.8}, "400 °C": {"prefactor_THz": 88.0, "log10_of_the_rate_per_second": {"r²SCAN": 10.9, "HSE06": 11.1, "DD-PBE0": 11.0, "HISS": 10.7, "HSE06, relaxed": 11.1}, "range_in_decades": 0.3, "H's_rate_over_D's": 1.6}}}, {"hop": "from H on metal to a hydroxyl", "saddles_on_the_way": 1, "H_moves_Å": [2.66], "film's_change": {"furthest_move": "O by 0.41 Å", "bonds_broken": "1 In–O and 2 Zn–O", "bonds_made": "1 Zn–O"}, "saddle": {"its_unstable_mode_moves_most": "H", "hydrogen": [{"nearest_O_Å": 1.52, "its_metals": "In at 1.91 Å (4 O), In at 2.12 Å (4 O), In at 2.40 Å (5 O)", "Bader_charge_e": -0.12}], "atoms_within_3.5_Å_of_the_moving_H_xyz": "H 0.00 0.00 0.00; O -0.82 0.59 1.14; In 0.81 0.53 -1.64; In 1.43 -1.45 0.59; In -1.77 -1.41 0.80; O 2.08 0.32 1.56; Zn 0.53 1.14 2.49; O 1.63 2.23 -0.52; O -0.13 -2.69 1.26; O -0.62 1.86 -2.35; Ga -2.34 1.74 0.99; O -3.33 0.01 0.68; O 1.47 -1.19 -2.91", "imaginary_wavenumber_cm⁻¹": 1050}, "end": {"hydrogen_is": "a hydroxyl", "hydrogen": [{"nearest_O_Å": 1.014, "next_O_Å": 1.68, "between_those_O_Å": 2.68, "nearest_O's_metals": "Ga at 1.91 Å (5 O), Zn at 2.08 Å (4 O), In at 2.59 Å (5 O)", "Bader_charge_e": 0.62}], "trapped_electrons": {"of_the_highest_filled_level": "In with 4 O has 17% (and gains 0.57 e), In with 4 O has 14% (and gains 0.46 e)", "closest_of_those_metals": "In–In at 2.82 Å, against 3.27 in the perfect film"}}, "end_over_the_start_eV": {"r²SCAN": -0.79, "HSE06": -0.86, "DD-PBE0": -0.86, "HISS": -0.81, "HSE06, relaxed": -0.85}, "barrier_eV": {"r²SCAN": 0.62, "HSE06": 0.64, "DD-PBE0": 0.66, "HISS": 0.79, "HSE06, relaxed": 0.65}, "barrier's_range_across_methods": {"eV": 0.18, "percent_of_their_mean": 26}, "zero-point_change_eV": -0.07, "rates": {"100 °C": {"prefactor_THz": 85.0, "log10_of_the_rate_per_second": {"r²SCAN": 5.6, "HSE06": 5.2, "DD-PBE0": 5.0, "HISS": 3.2, "HSE06, relaxed": 5.2}, "range_in_decades": 2.4, "H's_rate_over_D's": 2.8}, "250 °C": {"prefactor_THz": 40.0, "log10_of_the_rate_per_second": {"r²SCAN": 7.7, "HSE06": 7.4, "DD-PBE0": 7.3, "HISS": 5.9, "HSE06, relaxed": 7.4}, "range_in_decades": 1.7, "H's_rate_over_D's": 1.9}, "400 °C": {"prefactor_THz": 29.0, "log10_of_the_rate_per_second": {"r²SCAN": 8.8, "HSE06": 8.6, "DD-PBE0": 8.5, "HISS": 7.5, "HSE06, relaxed": 8.6}, "range_in_decades": 1.3, "H's_rate_over_D's": 1.7}}}, {"hop": "from H on metal to a hydroxyl", "saddles_on_the_way": 1, "H_moves_Å": [2.77], "film's_change": {"furthest_move": "In by 0.35 Å"}, "saddle": {"its_unstable_mode_moves_most": "H", "hydrogen": [{"nearest_O_Å": 1.576, "its_metals": "In at 1.85 Å (4 O), In at 1.87 Å (4 O)", "Bader_charge_e": -0.1}], "atoms_within_3.5_Å_of_the_moving_H_xyz": "H 0.00 0.00 0.00; O 0.44 0.16 1.50; In -0.16 -1.77 0.51; In -0.79 0.42 -1.64; O 0.01 2.19 -0.56; O -2.43 0.49 0.98; Zn -1.13 1.03 2.36; In 1.26 2.59 1.22; Zn 1.91 1.91 -1.61; O 1.10 -2.95 -0.64; O -0.15 -1.33 -2.96; Zn 2.73 -1.78 -0.95; O 2.72 -0.13 -2.04; In 2.00 -0.70 2.66; O 0.55 1.40 -3.09; O 1.06 -2.55 2.11", "imaginary_wavenumber_cm⁻¹": 958}, "end": {"hydrogen_is": "a hydroxyl", "hydrogen": [{"nearest_O_Å": 1.003, "next_O_Å": 1.61, "between_those_O_Å": 2.61, "nearest_O's_metals": "Zn at 2.06 Å (4 O), In at 2.18 Å (6 O), In at 2.27 Å (4 O)", "Bader_charge_e": 0.61}], "trapped_electrons": {"of_the_highest_filled_level": "In with 4 O has 16% (and gains 0.57 e), In with 4 O has 14% (and gains 0.47 e)", "closest_of_those_metals": "In–In at 2.80 Å, against 3.27 in the perfect film"}}, "end_over_the_start_eV": {"r²SCAN": -0.85, "HSE06": -0.97, "DD-PBE0": -0.96, "HISS": -0.9, "HSE06, relaxed": -0.96}, "barrier_eV": {"r²SCAN": 1.13, "HSE06": 1.14, "DD-PBE0": 1.16, "HISS": 1.28, "HSE06, relaxed": 1.14}, "barrier's_range_across_methods": {"eV": 0.15, "percent_of_their_mean": 13}, "zero-point_change_eV": -0.07, "rates": {"100 °C": {"prefactor_THz": 220.0, "log10_of_the_rate_per_second": {"r²SCAN": -0.9, "HSE06": -1.1, "DD-PBE0": -1.3, "HISS": -3.0, "HSE06, relaxed": -1.1}, "range_in_decades": 2.1, "H's_rate_over_D's": 2.4}, "250 °C": {"prefactor_THz": 120.0, "log10_of_the_rate_per_second": {"r²SCAN": 3.2, "HSE06": 3.1, "DD-PBE0": 2.9, "HISS": 1.7, "HSE06, relaxed": 3.1}, "range_in_decades": 1.5, "H's_rate_over_D's": 1.8}, "400 °C": {"prefactor_THz": 96.0, "log10_of_the_rate_per_second": {"r²SCAN": 5.5, "HSE06": 5.4, "DD-PBE0": 5.3, "HISS": 4.4, "HSE06, relaxed": 5.4}, "range_in_decades": 1.1, "H's_rate_over_D's": 1.6}}}]}], "note_on_the_runs": "A run of rough relaxations has up to four, with the time of all and the steps of the longest.", "run_times": ["rough r²SCAN relaxations of a search, in our DFT code, 9 runs (168 atoms): 340 to 570 s each on 8 vCPUs (AMD EPYC, Intel Xeon).", "rough r²SCAN bands, with their saddles and descents, in our DFT code, 19 runs (168 atoms): 422 to 1,647 s each on 8 vCPUs (AMD EPYC, Intel Xeon).", "r²SCAN saddle search and single point, in our DFT code, 3 runs (168 atoms): 209 to 296 s each on 8 vCPUs (AMD EPYC).", "single points in HSE06, DD-PBE0, HISS, with the search for lower states, in our DFT code, 6 runs (168 atoms): 38 to 75 s each on one H200.", "HSE06 saddle search and single point, in our DFT code (168 atoms): 50 s on one H100.", "r²SCAN relaxation and single point, in our DFT code, 3 runs (168 atoms): 197 to 265 s each on 8 vCPUs (AMD EPYC, Intel Xeon).", "HSE06 relaxation and single point, in our DFT code, 3 runs (168 atoms): 22 to 26 s each on one H200.", "the whole cell's rough r²SCAN force constants, by finite differences, in our DFT code, 4 runs (168 atoms): 176 to 207 s each on one H200.", "HSE06 saddle search and single point, in our DFT code, 2 runs (168 atoms): 35 to 40 s each on one H200."]}